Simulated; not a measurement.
{"material": "amorphous Ge₂₉Ga₈As₇S₃₁.₉Te₂₄.₁", "family": "chalcogenide glasses", "design": {"Ge": 29, "As": 7, "Sb": 0, "Si": 0, "Ga": 8, "chalcogens": {"S": 57, "Te": 43}}, "nominal_atomic_percent": {"Ge": 29, "Ga": 8, "As": 7, "S": 31.92, "Te": 24.08}, "method": "One small cell of this glass, which a learned potential quenched from the melt. r²SCAN-D3 in the DFT code relaxed the atoms without spin, in a cell whose volume the potential had set, and HSE06 was run on the result. A gap lies between a cell's highest filled and lowest empty levels at Γ. The gap without tail states leaves about four orbitals per hundred atoms out of each band. The formation energy is from the elements' crystals, with no correction. The quench is many orders of magnitude faster than any real melt's, and the glass has no hydrogen or pores, so a deposited film may be denser or lighter. This composition may crystallise or unmix when it is really melted. In tests r²SCAN-D3 lowered the potential's resting cells by 20 to 75 meV/atom, so the potential's structures are approximate.", "check_against_measurements": "None of these values has been checked against measurements.", "atoms_in_the_cell": {"As": 6, "Ga": 6, "Ge": 23, "S": 25, "Te": 19}, "shows_crystalline_order": false, "formation_energy_ev_per_atom": -0.16, "r2scan_gap_ev": 0.823, "r2scan_gap_without_tail_states_ev": 1.427, "hse06_gap_ev": 1.165, "hse06_gap_without_tail_states_ev": 1.838, "relaxation": {"converged": true, "steps": 23, "energy_change_ev": -2.037, "largest_force_left_ev_per_angstrom": 0.055}, "structure_from_the_learned_potential": {"cubic_cell_side_angstrom": 13.083, "positions_angstrom": {"As": [[11.936, 10.455, 1.067], [6.389, 2.556, 2.921], [9.729, 0.393, 1.142], [1.283, 9.726, 0.766], [9.647, 2.024, 4.201], [10.739, 2.539, 2.009]], "Ga": [[4.762, 6.561, 0.885], [10.229, 9.396, 5.09], [9.758, 3.909, 9.003], [1.166, 1.13, 3.937], [2.903, 12.377, 1.633], [0.863, 8.329, 9.626]], "Ge": [[6.167, 8.436, 4.086], [10.59, 8.915, 9.662], [6.121, 9.552, 1.772], [4.933, 4.558, 3.079], [3.199, 5.992, 10.739], [10.052, 6.94, 11.158], [4.811, 7.147, 7.02], [6.058, 12.857, 12.512], [8.531, 10.879, 11.811], [11.961, 6.497, 7.241], [4.207, 10.668, 8.455], [10.378, 8.39, 1.708], [2.065, 1.79, 7.893], [11.391, 5.286, 12.616], [0.461, 3.897, 9.389], [0.4, 11.738, 7.257], [5.958, 3.456, 8.644], [5.894, 3.321, 6.058], [7.058, 9.841, 6.066], [7.583, 8.291, 8.039], [12.797, 11.191, 3.204], [11.38, 2.772, 5.808], [11.383, 0.557, 9.841]], "S": [[2.424, 8.018, 11.222], [6.901, 6.398, 6.75], [4.229, 8.737, 0.878], [4.137, 4.532, 5.148], [5.677, 1.436, 4.747], [4.133, 8.112, 5.076], [12.434, 9.791, 4.858], [12.468, 9.878, 10.359], [12.681, 6.324, 9.38], [6.382, 6.291, 2.574], [5.527, 11.373, 6.642], [8.801, 11.098, 5.446], [9.357, 7.885, 3.641], [1.938, 10.699, 2.951], [9.108, 10.598, 9.566], [10.518, 4.707, 6.917], [2.364, 1.4, 2.078], [8.656, 5.586, 10.039], [2.1, 11.494, 12.762], [5.274, 8.515, 8.843], [11.458, 2.998, 10.281], [12.193, 0.169, 3.655], [3.284, 4.998, 1.67], [10.631, 8.34, 7.336], [6.209, 10.988, 11.338]], "Te": [[11.935, 12.852, 12.965], [8.182, 1.962, 8.347], [0.816, 6.554, 5.592], [1.008, 13.054, 9.613], [5.55, 12.237, 1.991], [8.429, 8.176, 12.942], [11.16, 0.448, 7.103], [1.628, 4.176, 11.768], [12.414, 6.766, 1.459], [3.285, 5.342, 8.159], [4.187, 1.453, 11.807], [0.58, 3.556, 4.9], [8.323, 1.118, 12.132], [8.07, 4.061, 4.498], [4.542, 1.159, 9.058], [1.936, 9.238, 7.415], [2.433, 12.969, 5.878], [9.288, 4.412, 0.928], [5.609, 5.789, 11.657]]}}, "structure_relaxed_by_dft": {"cubic_cell_side_angstrom": 13.083, "positions_angstrom": {"As": [[12.091, 10.085, 0.939], [6.169, 2.975, 2.729], [9.257, 0.293, 1.157], [2.092, 9.586, 0.854], [9.4, 2.066, 4.178], [10.409, 2.415, 1.879]], "Ga": [[4.718, 6.878, 1.106], [10.4, 9.51, 5.048], [9.75, 3.632, 9.075], [1.209, 1.17, 3.828], [2.914, 12.563, 1.45], [0.762, 8.01, 9.824]], "Ge": [[5.948, 8.84, 4.371], [10.521, 8.766, 9.786], [6.285, 9.864, 1.979], [4.691, 4.97, 3.306], [3.33, 5.884, 10.973], [10.126, 6.64, 11.194], [4.818, 7.196, 7.246], [5.86, 12.929, 12.12], [8.471, 10.934, 11.788], [11.942, 6.384, 7.281], [4.605, 10.81, 8.747], [10.527, 8.27, 1.648], [1.909, 1.757, 7.655], [11.393, 4.95, 12.759], [0.489, 3.798, 9.4], [0.417, 11.804, 7.161], [6.128, 3.398, 8.508], [5.962, 3.318, 5.962], [7.311, 9.775, 6.414], [7.66, 8.058, 8.31], [12.86, 11.104, 3.01], [11.336, 2.836, 5.561], [11.41, 0.496, 9.553]], "S": [[2.441, 7.912, 11.305], [6.821, 6.36, 6.828], [4.444, 9.11, 0.72], [4.108, 4.568, 5.38], [5.662, 1.622, 4.438], [4.017, 8.279, 5.432], [12.596, 9.952, 4.872], [12.441, 9.648, 10.48], [12.518, 6.073, 9.461], [6.208, 6.726, 2.967], [5.905, 11.448, 6.964], [8.997, 11.085, 5.67], [9.462, 8.058, 3.617], [2.133, 10.814, 2.899], [9.179, 10.548, 9.625], [10.542, 4.584, 6.911], [2.411, 1.565, 1.958], [8.695, 5.395, 9.968], [2.201, 11.432, 12.692], [5.337, 8.533, 9.012], [11.539, 2.795, 10.256], [12.325, 0.141, 3.224], [3.011, 5.719, 2.091], [10.629, 8.199, 7.372], [5.985, 11.032, 10.986]], "Te": [[11.19, 12.223, 12.853], [8.278, 1.698, 8.248], [0.949, 6.695, 5.843], [1.039, 0.073, 9.61], [5.584, 12.538, 1.68], [8.573, 8.028, 12.962], [11.412, 0.546, 6.788], [1.568, 4.143, 11.834], [12.465, 6.602, 1.459], [3.343, 5.336, 8.414], [4.05, 1.615, 11.506], [0.408, 3.61, 4.453], [8.259, 1.006, 11.924], [7.991, 4.269, 4.257], [4.475, 1.231, 8.774], [1.544, 8.859, 7.508], [2.504, 12.867, 5.705], [8.969, 4.35, 0.876], [5.665, 5.72, 12.089]]}}, "run_times": ["a learned potential's quench at 0.5 K/ps in LAMMPS, 4 melts to a run, 4 runs (399 to 401 atoms): 4,737 to 4,771 s each on 4 vCPUs (Intel Xeon).", "a learned potential's quench of 6 small cells in LAMMPS (79 atoms): 258 s on 4 vCPUs (AMD EPYC).", "r²SCAN-D3 relaxation, 6 runs (79 to 80 atoms): 61 to 199 s each on 16 vCPUs (AMD EPYC, Intel Xeon).", "r²SCAN-D3 single point, 6 runs (79 to 80 atoms): 7 to 29 s each on 16 vCPUs (AMD EPYC, Intel Xeon).", "HSE06 single point, 6 runs (79 to 80 atoms): 31 to 42 s each on 16 vCPUs (AMD EPYC, Intel Xeon)."]}